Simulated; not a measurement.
{"what": "One Ar atom of 50 eV hits a rearranged form of bare β-Si₃N₄(0001), at 75° from the normal, as an ion from a plasma would", "aimed_at": "point 1 of an evenly scattered sequence, travelling at 198° from the x axis", "series": "Other records change one of the energy, the projectile, the angle, the aim and the surface.", "method": "Born–Oppenheimer dynamics on r²SCAN forces from plane-wave PAW DFT in VASP, at a cutoff of 400 eV, with the PAW files Si_GW, N_GW_new, H_GW and Ar_GW, the Γ point, Gaussian smearing of 0.08 eV and no dipole correction. Our script moved the atoms by velocity Verlet, with a varying time step. The slab was relaxed in r²SCAN, to forces of 0.02 eV/Å, and starts at rest, with no thermal or zero-point motion. The Ar arrives as a neutral atom with 50 eV far from the surface, and stands for an ion that has been neutralised on its way in. The atoms at the slab's back are on weak springs, with friction and a mass of at least 16 daltons, so that they take up the shock as a deep solid would. Atoms over 4.9 Å to the side of the first contact have a weaker friction, which takes up what would have spread sideways, unless the projectile has touched them or they're off their sites. Spin-polarised states are tried as atoms come loose. They're also tried every 70 steps while a bond is broken. If a trial's state is lower, and the atom or group that gains the moment is loose, that gets the difference back as motion, having been pulled back by too high a state. Otherwise the difference is lost. Whatever comes clear of the slab is taken out of the cell, and its energy is corrected for the rest of its way by calculating it and the slab apart. The run ends 60 fs after the last atom had 1 eV or was on its way out, or at a limit of time or steps. It goes on for up to 510 fs after the hardest collision while a halogen, or a projectile heavier than He, is driven in and most of the energy is potential, since it may then rebound. If a bond has changed, an atom other than H is over 2 Å from its place, or the slab has gained or lost an atom, it's then relaxed with its back held, which is a sudden quench.", "surface": "The slab was cut from the bulk crystal, with five atomic planes. Its lowest layers are held at the bulk's places, and their cut bonds are capped with H. Its top was annealed with the learned potential PET-MAD-S 1.6, and r²SCAN+rVV10 then chose among several forms. This is the cleaved face, whose threefold Si and twofold N atoms have states in the gap. The crystal's own narrow channels run straight through the slab, to its held back. All that, and any count in its name, describes the surface as it was first made. A further search with nothing added, on learned potentials and then in DFT, found a rearranged form, which is the start here. Its energy against the first, in eV a cell, is -1.51 in r²SCAN+rVV10, -1.93 in RPBE and -1.71 in rev-vdW-DF2. Back bonds broken: 3 Si–N. New ones: 9 Si–N. Pairs of tetrahedra that share an edge, which may be unusually reactive: 9, against 0 at first. A real surface needn't have this form. The cell is Si₄₅N₆₀H₁₈, over 150 Å², and 7.5 Å thick. Here only 60 atoms count as its back, and the rest are free.", "known_errors": "This is one trajectory, and no yield or mean. The first collision changes smoothly with the aim and the energy, but what leaves and what damage stays can change wholly with a shift of a few tenths of an Å, as a real surface's vibrations would bring. The surface is undamaged, where one under a plasma is soon disordered. The electrons stay in their ground state, so an ion's neutralisation energy and any heating of the electrons are left out. Along the part of its path that lies no more than 1 Å outside the slab, Lindhard and Scharff's formula puts the projectile's loss to them at 1.8 eV (4% of its energy), which is only a rough guide for so slow an atom, and ignores the slab's gap, which should lessen it. The usual cells' sizes and frictions were tested with the learned potential NEP89 and a ZBL repulsion, on 780 impacts of Ar at 25 to 75 eV on 13 surfaces, against cells of about 800 to 1,500 atoms, which for the amorphous ones were wider but no deeper. The projectile's fate was the same in 97%, and the energy that it kept differed by a mean 0.4% of the impact's. Where either cell lost an atom off its top, both lost as many in about 70%. The counts of broken bonds differed by 28% of their mean. This sort of impact hasn't been checked against measurements.", "depths": "Depths count down from the host's top, which is the highest atom of its own elements in the slab at rest, outside any loose molecule, and are negative above that. Bonds are judged by distance.", "first_atoms_near_the_line_of_flight_in_r²SCAN": [{"atom": "N", "depth_Å": 0.53, "off_the_line_by_Å": 1.55, "bonded_to": "3 Si", "its_shortest_bond_Å": 1.7, "Bader_charge_e": -2.26}, {"atom": "Si", "depth_Å": 0.9, "off_the_line_by_Å": 1.64, "bonded_to": "4 N", "its_shortest_bond_Å": 1.75, "Bader_charge_e": 2.97}, {"atom": "N", "depth_Å": 0.78, "off_the_line_by_Å": 0.91, "bonded_to": "3 Si", "its_shortest_bond_Å": 1.73, "Bader_charge_e": -2.25}, {"atom": "Si", "depth_Å": 0.61, "off_the_line_by_Å": 1.8, "bonded_to": "4 N", "its_shortest_bond_Å": 1.68, "Bader_charge_e": 3.01}], "outcome_in_r²SCAN": "The Ar is reflected, and keeps 40.59 eV (81.2% of its energy). Nothing else leaves within 188 fs. No bond is left broken or new.", "the_trajectory_in_r²SCAN": {"fs": 188, "steps": 169, "the_projectile's_greatest_depth_Å": -0.9, "its_closest_approaches_Å": {"N": 1.87, "Si": 1.95}, "what_came_clear": [{"what": "Ar", "through": "the top", "clear_after_fs": 128, "kinetic_energy_far_away_eV": 40.59, "degrees_from_the_normal": 71, "turned_by_degrees": 34, "cost_of_the_rest_of_its_way_when_taken_out_eV": 0.02}], "greatest_kinetic_energy_of_one_of_the_slab's_atoms_eV": {"Si": {"in_the_trajectory": 0.78, "from_a_head-on_collision_of_two_free_atoms": 48.48}, "N": {"in_the_trajectory": 2.62, "from_a_head-on_collision_of_two_free_atoms": 38.44}}, "where_the_energy_is_at_the_end_eV": {"the_motion_of_all_that_left": 40.59, "the_motion_of_all_that_stayed": 3.4, "potential_energy": 3.18, "taken_up_by_friction": 2.93, "lost_by_the_total's_error": -0.1}, "some_steps": {"columns": ["fs", "the projectile's depth, Å", "its kinetic energy, eV", "its nearest atom, Å", "the slab's kinetic energy, eV", "the potential energy, eV"], "rows": [[0.8, -2.96, 50.01, "N 3.57", 0.0, -0.01], [5.0, -2.8, 50.0, "N 3.44", 0.0, 0.0], [9.2, -2.63, 50.01, "N 3.39", 0.0, -0.01], [13.4, -2.46, 50.04, "Si 3.34", 0.0, -0.03], [17.6, -2.29, 50.05, "Si 3.42", 0.0, -0.05], [21.7, -2.13, 50.04, "N 3.35", 0.0, -0.03], [25.9, -1.96, 50.03, "N 3.29", 0.0, -0.02], [30.1, -1.79, 50.03, "N 3.35", 0.0, -0.02], [52.0, -0.99, 43.51, "N 1.88", 1.43, 5.07], [74.0, -1.12, 39.31, "N 2.24", 4.45, 6.2], [97.4, -2.07, 40.49, "N 3.02", 3.4, 5.61], [125.3, -3.31, 40.6, "N 3.81", 4.31, 3.94], [168.1, null, null, null, 3.61, 3.49]]}}, "the_hardest_collision": {"about": "The step with the greatest force on the projectile, before anything had left. Its potential energy counts from the slab at rest and the projectile far away, and is a single point in each method on r²SCAN's structures.", "fs": 52.0, "depth_Å": -0.99, "nearest_atom": "N", "distance_Å": 1.88, "r²SCAN_force_eV_per_Å": 14.1, "the_projectile's_kinetic_energy_eV": 43.51, "potential_energy_eV": {"r²SCAN": 5.07, "r²SCAN+rVV10": 4.93, "PBEsol": 4.68, "RPBE": 5.39}, "the_methods'_spread": "0.71 eV, which is 1% of the impact's energy"}, "starting_structure": {"about": "36 atoms at and beneath the first contact, relaxed in r²SCAN. All places are in Cartesian Å, with x and y from the aim, and z from the host's top. The line of flight crosses x = y = 0 at z = 1.99.", "cell": [[-6.579, 11.395, 0.0], [-13.158, 0.0, 0.0], [0.0, 0.0, 21.5]], "r²SCAN_gap_on_these_k-points_eV": 3.24, "atoms": ["N -2.62 -4.60 0.00", "N -2.62 2.99 0.00", "N -6.13 0.42 -0.46", "N 0.45 -3.38 -0.46", "N -3.71 -2.00 -0.53", "Si -1.06 -4.48 -0.61", "Si -1.06 3.11 -0.61", "Si -3.79 -3.69 -0.66", "N -6.53 -2.02 -0.78", "N 0.05 1.78 -0.78", "Si -5.05 -0.88 -0.90", "N -1.05 -1.08 -1.71", "Si -0.14 0.44 -1.86", "Si -6.71 -3.36 -1.86", "N -5.04 -3.96 -1.88", "N 1.54 -0.16 -1.88", "Si -2.77 -1.41 -1.93", "Si -0.09 -2.56 -1.94", "Si -6.67 1.24 -1.94", "N -3.85 -0.08 -1.99", "N -1.28 -3.78 -2.19", "N -0.73 1.16 -3.36", "Si -4.02 0.89 -3.39", "N -5.71 1.21 -3.40", "N 0.87 -2.59 -3.40", "N -3.27 -2.32 -3.40", "N -3.23 2.42 -3.42", "N -3.23 -5.18 -3.42", "Si -4.23 -3.77 -3.44", "Si -1.55 2.71 -3.44", "Si -1.54 -4.88 -3.44", "Si -2.79 -1.50 -4.86", "N -3.49 0.09 -4.86", "N -1.08 -1.29 -4.86", "Si -0.40 0.30 -4.86", "Si -0.04 -2.67 -4.86"]}, "run_times": ["r²SCAN relaxation in VASP (123 atoms): 603 s on 32 vCPUs (Intel Xeon).", "single points of a free atom or molecule in VASP, in several spin states (r²SCAN) (1 atoms): 32 s on 16 vCPUs (AMD EPYC).", "a leg of a r²SCAN trajectory in VASP (124 atoms): 5,637 s on 32 vCPUs (AMD EPYC).", "single points in VASP (r²SCAN, r²SCAN+rVV10, PBEsol, RPBE), 2 runs (123 to 124 atoms): 205 to 284 s each on 32 vCPUs (AMD EPYC).", "single points of a free atom or molecule in VASP, in several spin states (r²SCAN, r²SCAN+rVV10, PBEsol, RPBE) (1 atoms): 54 s on 16 vCPUs (AMD EPYC).", "r²SCAN single point in VASP, with Bader's charges by critic2 (123 atoms): 191 s on 32 vCPUs (Intel Xeon)."]}